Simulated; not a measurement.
{"formula": "Ca3In2(SeO3)6", "space_group": "R-3c", "property": "effective masses", "method": {"name": "r²SCAN without spin–orbit coupling or phonons, as the bare bands' conductivity masses, averaged over each edge's carriers at 300 K", "program": "The DFT code and BoltzTraP2 26.3.1", "known_error": "We have no test on bands as narrow as its holes', whose masses depend strongly on the functional, and whose real carriers often hop as small polarons, while in our tests the electrons' masses of 12 semiconductors were 8% off HSE06's."}, "notes": ["A carrier's mass is the harmonic mean over directions.", "The distance to the next band is the least at one k-point, among the states within 0.1 eV of the edge.", "A density-of-states mass gives the effective density of states at 300 K, and can lie under the conductivity mass where a band isn't parabolic.", "Coordinates of k are in the reciprocal axes of the conventional cell.", "The remaining notes are on the crystal's structure and ground state.", "The gap in r²SCAN is typically 20 to 30% too narrow, by our tests."], "caution": "Some of these results are doubtful; see the notes after them.", "structure": {"cell": {"a": 8.615, "c": 40.821}, "sites": [["Ca", "18e", 0.4118, 0, 0.25], ["In", "6a", 0, 0, 0.25], ["In", "6b", 0, 0, 0], ["Se", "36f", 0.016, 0.3031, 0.8019], ["O", "36f", 0.0664, 0.2351, 0.3931], ["O", "36f", 0.0747, 0.2233, 0.0324], ["O", "36f", 0.1018, 0.2302, 0.2175]], "relaxed_in": "r²SCAN", "starting_structure": "a guess, made by putting other elements into another crystal's structure, and relaxing or resizing it with learned potentials"}, "values": {"electron_mass_mₑ": 1.4, "electron_masses_by_direction_mₑ": {"in the ab plane": 1.2, "along c": 2.2}, "electron_density_of_states_mass_mₑ": 2.1, "effective_density_of_conduction_states_at_300_K_per_cm3": 7.6e+19, "conduction_bottom_at": "zone-boundary point k = (0, 0, 1.5)", "distance_to_the_next_conduction_band_eV": 0.0, "hole_mass_mₑ": 26, "hole_masses_by_direction_mₑ": {"in the ab plane": 48, "along c": 14}, "hole_density_of_states_mass_mₑ": 23, "effective_density_of_valence_states_at_300_K_per_cm3": 2.8e+21, "valence_top_at": "near k = (0.29, 0.29, 0)", "distance_to_the_next_valence_band_eV": 0.0}, "ground_state": {"method": "r²SCAN", "program": "dft", "energy_above_hull_meV_per_atom": 0, "magnetic_order": "none"}, "notes_on_the_results": {"notes": ["Two bands meet at the conduction bottom, to within 5 meV.", "HSE06 puts the valence top at Γ, so the holes' masses may differ from these."]}, "run_times": {"this_property": ["r²SCAN single point with band energies, 6 runs (58 atoms, 16 k-points): from 11 s (bands at 10 k-points) to 5.7 min (bands at 320 k-points) on 16 vCPUs, summing to 14 min.", "BoltzTraP2, band interpolation and Boltzmann transport (58 atoms, 12 bands, 300 irreducible k-points): 5 s on 4 vCPUs (Intel Xeon).", "Together these used 3.7 vCPU-hours."]}}